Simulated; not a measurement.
{"series": "On amorphous HfF₄, one Hf atom takes one PMe₃ after another", "what_changes": "their number", "about": "These values are gathered from the members' own records, and the series may have further members that aren't given here. A pair of members is compared in the methods that have both. The methods disagree on it if two put it in opposite orders, each by more than any stated margin, and it's otherwise too close to tell if one is within that margin. Signs are counted likewise. A percentage is null where the mean size is within the margin. Agreement between methods doesn't show that they're right.", "quantities": [{"quantity": "the energy to take up the last ligand, in eV", "methods_and_checks": ["A model of a step in thermal atomic layer etching. Materials and reagents are varied systematically, so this pair needn't be a known or workable etch. Each value is the energy of its equation's right side less the left, so a large positive one is a very unfavourable step. What isn't in square brackets is a gas. Each gas is the one written molecule, though some would condense or form dimers, as those of Al and Ga do strongly. Plane-wave PAW DFT, with no zero-point terms. Learned potentials proposed the structures, r²SCAN+rVV10 converged them, and any other method is a single point on those. RPBE has no dispersion term, so can put a state that dispersion binds, as it does a large adsorbed molecule, far too high. This sort of step hasn't been checked against measurements on surfaces. With two or more ligands on the atom, one search alone can miss a far lower form. "], "members": [{"member": "1", "note": "[surface] + PMe₃ → [Hf with 1 PMe₃]. PMe₃ is trimethylphosphine. Its own record lists a doubt.", "r²SCAN+rVV10": -1.62, "HSE06-D3(BJ)": -1.64, "rev-vdW-DF2": -1.39, "RPBE": -0.65, "ωB97M-V": -1.54}, {"member": "2", "note": "[Hf with 1 PMe₃] + PMe₃ → [Hf with 2 PMe₃]. PMe₃ is trimethylphosphine. By a learned potential, the surface with 2 PMe₃ on its Hf atom is metastable by about 0.4 eV. Its own record lists a doubt.", "r²SCAN+rVV10": -0.53, "HSE06-D3(BJ)": -0.54, "rev-vdW-DF2": -0.34, "RPBE": 0.84, "ωB97M-V": -0.52}], "agreement": {"margin": 0.03, "all methods but RPBE": {"on_each_member's_sign": {"agree": 2, "disagree": 0}, "on_each_pair's_order": {"agree": 1, "disagree": 0}}, "all methods": {"on_each_member's_sign": {"agree": 1, "disagree": 1}, "on_each_pair's_order": {"agree": 1, "disagree": 0}}, "HSE06-D3(BJ) against r²SCAN+rVV10": {"on_each_member's_sign": {"agree": 2, "disagree": 0}, "on_each_pair's_order": {"agree": 1, "disagree": 0}, "mean_difference": -0.015, "mean_absolute_difference_as_percent_of_the_mean_size": 1.4, "mean_absolute_difference_in_changes_between_members_as_percent_of_their_mean_size": 0.9}, "rev-vdW-DF2 against r²SCAN+rVV10": {"on_each_member's_sign": {"agree": 2, "disagree": 0}, "on_each_pair's_order": {"agree": 1, "disagree": 0}, "mean_difference": 0.21, "mean_absolute_difference_as_percent_of_the_mean_size": 19.5, "mean_absolute_difference_in_changes_between_members_as_percent_of_their_mean_size": 3.7}, "ωB97M-V against r²SCAN+rVV10": {"on_each_member's_sign": {"agree": 2, "disagree": 0}, "on_each_pair's_order": {"agree": 1, "disagree": 0}, "mean_difference": 0.045, "mean_absolute_difference_as_percent_of_the_mean_size": 4.2, "mean_absolute_difference_in_changes_between_members_as_percent_of_their_mean_size": 6.4}, "RPBE against r²SCAN+rVV10": {"on_each_member's_sign": {"agree": 1, "disagree": 1}, "on_each_pair's_order": {"agree": 1, "disagree": 0}, "mean_difference": 1.17, "mean_absolute_difference_as_percent_of_the_mean_size": 108.8, "mean_absolute_difference_in_changes_between_members_as_percent_of_their_mean_size": 36.7}}}, {"quantity": "the energy for the atom to leave with its ligands, in eV", "methods_and_checks": ["A model of a step in thermal atomic layer etching. Materials and reagents are varied systematically, so this pair needn't be a known or workable etch. Each value is the energy of its equation's right side less the left, so a large positive one is a very unfavourable step. What isn't in square brackets is a gas. Each gas is the one written molecule, though some would condense or form dimers, as those of Al and Ga do strongly. Plane-wave PAW DFT, with no zero-point terms. Learned potentials proposed the structures, r²SCAN+rVV10 converged them, and any other method is a single point on those. RPBE has no dispersion term, so can put a state that dispersion binds, as it does a large adsorbed molecule, far too high. This sort of step hasn't been checked against measurements on surfaces. With two or more ligands on the atom, one search alone can miss a far lower form. "], "members": [{"member": "1", "note": "[Hf with 1 PMe₃] → [vacancy] + HfF₄(PMe₃). Its own record lists a doubt.", "r²SCAN+rVV10": 3.63, "HSE06-D3(BJ)": 3.39, "rev-vdW-DF2": 2.77, "ωB97M-V": 3.66}, {"member": "2", "note": "[Hf with 2 PMe₃] → [vacancy] + HfF₄(PMe₃)₂. By a learned potential, the surface with 2 PMe₃ on its Hf atom is metastable by about 0.4 eV. Its own record lists a doubt.", "r²SCAN+rVV10": 3.37, "HSE06-D3(BJ)": 3.17, "rev-vdW-DF2": 2.46, "ωB97M-V": 3.43}]}, {"quantity": "the energy of the whole removal from this site, in eV", "methods_and_checks": ["A model of a step in thermal atomic layer etching. Materials and reagents are varied systematically, so this pair needn't be a known or workable etch. Each value is the energy of its equation's right side less the left, so a large positive one is a very unfavourable step. What isn't in square brackets is a gas. Each gas is the one written molecule, though some would condense or form dimers, as those of Al and Ga do strongly. Plane-wave PAW DFT, with no zero-point terms. Learned potentials proposed the structures, r²SCAN+rVV10 converged them, and any other method is a single point on those. RPBE has no dispersion term, so can put a state that dispersion binds, as it does a large adsorbed molecule, far too high. This sort of step hasn't been checked against measurements on surfaces. With two or more ligands on the atom, one search alone can miss a far lower form. "], "members": [{"member": "1", "note": "[surface] + PMe₃ → [vacancy] + HfF₄(PMe₃). Its own record lists a doubt.", "r²SCAN+rVV10": 2.0, "HSE06-D3(BJ)": 1.75, "rev-vdW-DF2": 1.38, "ωB97M-V": 2.12}, {"member": "2", "note": "[surface] + 2 PMe₃ → [vacancy] + HfF₄(PMe₃)₂. Its own record lists a doubt.", "r²SCAN+rVV10": 1.22, "HSE06-D3(BJ)": 0.99, "rev-vdW-DF2": 0.72, "RPBE": -0.05, "ωB97M-V": 1.36}]}]}